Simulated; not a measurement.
{"material": "P6₃/mmc Ti₃Al(0001) on Pnma LaRhO₃(110)", "family": "metals on semiconductors and insulators", "design": {"substrate": "LaRhO3", "film": "Ti3Al", "fit": 1}, "method": "One abrupt interface between two stoichiometric slabs in vacuum, at 0 K, with the film strained to the substrate. Indices are on the axes of each space group's standard setting. Each crystal was relaxed beforehand in r²SCAN+rVV10 in VASP. The learned potential PET-MAD ranked its faces and endings, and with D3 chose the arrangement, and but for magnetic metals and some other magnets set the film's thinning and inner displacements and each slab's far face, which DFT holds as they are. r²SCAN+rVV10 in our DFT code (PAW, 480 eV, dipole correction) relaxed up to 6 Å on each side of the interface, and the same atoms of each slab alone, for up to three pairs of endings. The values are those of the pair with the highest work of separation less the cost of its two cuts, which is the potential's less what the bare slabs gain in DFT. Band edges are those of the unstrained bulk crystals in HSE06, plus any spin–orbit shift from r²SCAN in VASP, lined up by the atoms' potentials in each slab's middle, and followed to the interface along any field there.", "check_against_measurements": {"summary": "The barriers were compared with published measurements on 249 pairs, whatever face was measured and with a pair's two barriers related by its measured gap, and were 0.45 eV off for electrons and 0.53 for holes (root mean square), with the largest misses on wide gaps. Their differences between two substrates under one metal beat predicting none, though for electrons only narrowly without the gaps of over 5 eV, but those between two metals on one substrate didn't: they were 0.44 eV off against 0.38, though 70% of those measured at 0.2 eV or more had the right sign. The works were compared with those of 62 pairs, mostly from liquid drops on ceramics or glass and then raised by 28% (the median by which the solid metals' calculated surface energies exceed their liquids' measured surface tensions), and were 0.76 J/m² too high on average, most of all on nitrides, SiC and diamond, and their differences were worse than predicting none (1.04 against 0.54 J/m²). The dipole is unchecked. Where two metals' barriers were calculated to differ by 0.65 eV or more, the measured difference was typically a third of that, so a ranking of metals is the calculation's, and may not hold in real contacts. The 25 electron barriers that were calculated at 0.6 eV or less, with 1.5 eV or more for holes, were 0.5 eV too low on average. About a fifth of the library was added after this comparison: most of its magnets, ordered alloys and semimetals, every crystal of over 24 atoms, and those with Pr, Nd or a noble gas. Eleven electron barriers with those metals, seven of them Cr's, were then 0.77 eV off, or 0.43 without Cr on BN, which was 2.2 eV too low. Three more were stopped unfinished.", "properties": {"electron barrier": {"bar": "missed, with an error in a change of substrate of 0.63 eV, against a bar of 0.40 and 1.31 for predicting no change", "least_change_taken_as_resolved": "0.65 eV"}, "hole barrier": {"bar": "missed, with an error in a change of substrate of 0.80 eV, against a bar of 0.40 and 1.71 for predicting no change", "least_change_taken_as_resolved": "0.8 eV"}}, "failed": {"a barrier's change between two metals on one substrate": "an error of 0.44 eV, against a bar of 0.40 and 0.38 for predicting no change", "work of separation": "an error in a change of 1.04 J/m², against a bar of 0.45 and 0.54 for predicting no change"}}, "known_limit": "Against measurements of liquid metals on crystals with a gap, this method's works of separation did worse than predicting no change. They are those of ideal, clean faces, and can be many times the measured ones, above all on diamond, SiC and nitrides.", "warnings": ["Nothing tests how far the two crystals would react in time, or whether this interface could be grown. Other faces, endings or oxygen contents can give very different values."], "caution": "Some of these results are doubtful; see the notes after them.", "substrate": {"formula": "LaRhO3", "space_group": "Pnma", "lattice_lengths_A": [5.721, 7.881, 5.514], "face": "(110)", "cells_in_the_ending": 1, "outer_planes_before_relaxing": "Rh, LaO at 0.8 Å, O₄ at 1.2 Å, LaO at 1.5 Å (the cut goes through a plane of Rh₂, and leaves it partly filled, with Rh)", "on_the_relaxed_bare_face": "each element's outermost atom lies at a depth of 0.0 Å for Rh, 0.2 Å for O and 0.3 Å for La", "hse06_gap_eV": 2.15, "r2scan_rvv10_gap_without_spin_orbit_coupling_eV": 0.87, "spin_orbit_coupling_included": true, "bare_ionisation_energy_eV": 4.74, "bare_electron_affinity_eV": 2.59}, "film": {"formula": "Ti3Al", "space_group": "P6_3/mmc", "lattice_lengths_A": [5.74, 5.74, 4.624], "face": "(0001)", "cells_in_the_ending": 1, "outer_planes_before_relaxing": "Ti₃Al, Ti₃Al at 2.3 Å", "on_the_relaxed_bare_face": "each element's outermost atom lies at a depth of 0.0 Å for Al and 0.1 Å for Ti", "note": "The lattice lengths are the unstrained crystal's, and the bare levels the strained film's.", "bare_work_function_eV": 4.42}, "fit": "2 cells of Ti₃Al(0001) on 1 of LaRhO₃(110), with [11-20] along [001], in 53.7 Å² and 140 atoms; the film is strained by −2.1% and −4.0% in the plane and +1.6% along its normal", "values": {"electron_barrier_eV": 0.29, "hole_barrier_eV": 1.85, "work_of_separation_J_per_m2": 5.05, "shortest_distance_across_A": 1.9, "interface_dipole_eV": 1.54}, "standard_errors": {"electron_barrier_eV": 0.2, "hole_barrier_eV": 0.2, "interface_dipole_eV": 0.2}, "definitions": {"electron_barrier_eV": "The substrate's conduction edge less the Fermi level.", "hole_barrier_eV": "The Fermi level less the substrate's valence edge.", "work_of_separation_J_per_m2": "The energy to part the interface into two relaxed slabs, with the film still strained.", "shortest_distance_across_A": "The shortest distance between an atom of the substrate and one of the film.", "interface_dipole_eV": "How far joining raises the film's levels against the substrate's, from where a common vacuum level puts them.", "standard_errors": "Rough allowances for tied endings, a field in a slab, charge in r²SCAN's bands or a semimetal's gap on the k-mesh. They aren't statistical, and leave out the method's own error."}, "search": ["the learned potential PET-MAD, with D3's dispersion, relaxed 32 placings, and has a work of separation of 5.13 J/m² for this one", "LaRhO₃ ends, before relaxing and in one cell of its face, in Rh, LaO at 0.8 Å, O₄ at 1.2 Å, LaO at 1.5 Å (the cut goes through a plane of Rh₂, and leaves it partly filled, with Rh)", "Ti₃Al ends, before relaxing and in one cell of its face, in Ti₃Al, Ti₃Al at 2.3 Å"], "other_endings": [], "bonding": "shortest distance across 1.90 Å (Al–O, the film's atom first); contacts within 1.17 times their covalent radii and 0.7 Å of both atoms' shortest: Al–O 1.9 per nm² at 1.90 Å, Ti–O 18.6 per nm² at 1.92–2.04 Å, Ti–Rh 5.6 per nm² at 2.32–2.62 Å, Al–Rh 1.9 per nm² at 2.47 Å", "structure": {"cell_A": [[5.514, 0.0, 0.0], [0.0, 9.739, 0.0], [0.0, 0.0, 48.0]], "symbols": "Rh O La O O O O La O Rh Rh O La O O O O La O Rh Rh O La O O O O La O Rh Rh O La O O O O La O Rh Rh O La O O O O La O Rh Rh O La O O O O La O Rh Rh O La O O O O La O Rh Rh O La O O O O La O Rh Rh O La O O O O La O Rh Rh O La O O O O La O Rh Ti Ti Ti Al Ti Ti Ti Al Ti Ti Ti Al Ti Ti Ti Al Ti Ti Ti Al Ti Ti Ti Al Ti Ti Ti Al Ti Ti Ti Al Ti Ti Ti Al Ti Ti Ti Al", "substrate_atoms": 100, "positions_from_the_learned_potential_A": [[0.21, 6.91, 7.06], [1.54, 5.68, 7.06], [5.51, 3.32, 7.45], [0.37, 8.79, 7.23], [1.34, 1.52, 7.66], [4.05, 1.09, 7.67], [3.32, 3.77, 7.71], [2.81, 8.91, 7.85], [4.05, 6.74, 7.95], [2.7, 5.4, 8.66], [0.07, 0.42, 8.69], [1.06, 4.32, 9.34], [2.74, 2.34, 9.54], [2.1, 7.17, 9.64], [1.75, 0.13, 9.87], [4.41, 8.94, 9.9], [5.1, 2.09, 9.86], [5.36, 6.79, 10.13], [3.85, 4.76, 10.3], [0.02, 3.71, 11.01], [2.74, 8.56, 11.01], [1.68, 2.71, 11.7], [0.08, 0.63, 11.88], [0.54, 5.37, 12.06], [1.08, 8.22, 12.16], [3.83, 7.25, 12.16], [3.29, 0.35, 12.27], [2.84, 5.09, 12.44], [4.44, 3.01, 12.62], [2.76, 2.02, 13.32], [0.0, 6.89, 13.32], [1.08, 1.03, 14.02], [2.67, 8.69, 14.2], [2.22, 3.69, 14.37], [1.68, 6.54, 14.48], [4.44, 5.57, 14.48], [4.98, 8.41, 14.58], [5.43, 3.41, 14.76], [3.83, 1.33, 14.94], [0.0, 0.34, 15.64], [2.76, 5.21, 15.64], [1.68, 9.09, 16.33], [0.08, 7.01, 16.51], [0.54, 2.01, 16.69], [1.08, 4.86, 16.79], [3.83, 3.89, 16.79], [3.29, 6.73, 16.9], [2.84, 1.73, 17.07], [4.44, 9.39, 17.25], [2.76, 8.4, 17.95], [0.0, 3.53, 17.95], [1.08, 7.41, 18.65], [2.67, 5.33, 18.83], [2.22, 0.33, 19.0], [1.68, 3.17, 19.11], [4.44, 2.21, 19.11], [4.98, 5.05, 19.21], [5.43, 0.05, 19.39], [3.83, 7.71, 19.57], [0.0, 6.72, 20.26], [2.76, 1.85, 20.26], [1.68, 5.73, 20.96], [0.08, 3.65, 21.14], [0.54, 8.39, 21.32], [1.08, 1.49, 21.42], [3.83, 0.53, 21.42], [3.29, 3.37, 21.53], [2.84, 8.11, 21.7], [4.44, 6.03, 21.88], [2.76, 5.04, 22.58], [0.0, 0.17, 22.58], [1.08, 4.05, 23.28], [2.67, 1.97, 23.46], [2.22, 6.71, 23.63], [1.68, 9.55, 23.74], [4.44, 8.59, 23.74], [4.94, 1.65, 23.83], [5.43, 6.4, 23.99], [3.82, 4.36, 24.19], [0.01, 3.32, 24.85], [2.78, 8.24, 24.9], [1.6, 2.41, 25.65], [0.19, 0.36, 25.7], [0.52, 4.84, 26.05], [1.21, 8.06, 26.23], [3.83, 6.9, 26.04], [3.47, 9.68, 26.3], [2.85, 4.66, 26.22], [4.37, 2.67, 26.53], [3.05, 1.47, 27.59], [5.48, 6.83, 27.25], [2.12, 0.41, 29.23], [2.99, 8.15, 27.99], [2.5, 3.17, 28.57], [1.48, 6.22, 28.43], [4.52, 5.55, 28.52], [5.37, 8.41, 30.23], [0.13, 3.47, 28.25], [4.54, 2.85, 30.47], [2.98, 5.61, 29.93], [2.98, 2.24, 40.84], [4.29, 4.55, 40.85], [0.09, 2.24, 40.84], [1.53, 4.64, 40.94], [2.9, 5.47, 38.57], [1.54, 3.08, 38.56], [0.17, 5.47, 38.57], [4.3, 3.03, 38.52], [2.94, 2.21, 36.2], [4.3, 4.6, 36.2], [0.14, 2.21, 36.2], [1.54, 4.64, 36.2], [2.91, 5.46, 33.98], [1.6, 3.1, 33.82], [0.2, 5.52, 33.8], [4.35, 3.0, 33.93], [2.82, 2.05, 30.06], [4.13, 4.41, 31.62], [0.28, 1.98, 31.65], [1.4, 4.6, 31.55], [0.22, 7.11, 40.84], [1.53, 9.42, 40.85], [2.85, 7.11, 40.84], [4.29, 9.51, 40.94], [0.15, 0.6, 38.57], [4.29, 7.95, 38.56], [2.93, 0.6, 38.57], [1.54, 7.9, 38.52], [0.19, 7.08, 36.2], [1.54, 9.47, 36.2], [2.89, 7.08, 36.2], [4.29, 9.51, 36.2], [0.14, 0.55, 33.86], [4.28, 7.93, 33.93], [2.89, 0.61, 33.5], [1.53, 7.94, 33.91], [0.2, 6.57, 29.82], [1.41, 9.42, 30.92], [2.75, 7.0, 31.75], [4.29, 9.31, 31.48]], "relaxed_positions_A": [[0.21, 6.91, 7.06], [1.54, 5.68, 7.06], [5.51, 3.32, 7.45], [0.37, 8.79, 7.23], [1.34, 1.52, 7.66], [4.05, 1.09, 7.67], [3.32, 3.77, 7.71], [2.81, 8.91, 7.85], [4.05, 6.74, 7.95], [2.7, 5.4, 8.66], [0.07, 0.42, 8.69], [1.06, 4.32, 9.34], [2.74, 2.34, 9.54], [2.1, 7.17, 9.64], [1.75, 0.13, 9.87], [4.41, 8.94, 9.9], [5.1, 2.09, 9.86], [5.36, 6.79, 10.13], [3.85, 4.76, 10.3], [0.02, 3.71, 11.01], [2.74, 8.56, 11.01], [1.68, 2.71, 11.7], [0.08, 0.63, 11.88], [0.54, 5.37, 12.06], [1.08, 8.22, 12.16], [3.83, 7.25, 12.16], [3.29, 0.35, 12.27], [2.84, 5.09, 12.44], [4.44, 3.01, 12.62], [2.76, 2.02, 13.32], [0.0, 6.89, 13.32], [1.08, 1.03, 14.02], [2.67, 8.69, 14.2], [2.22, 3.69, 14.37], [1.68, 6.54, 14.48], [4.44, 5.57, 14.48], [4.98, 8.41, 14.58], [5.43, 3.41, 14.76], [3.83, 1.33, 14.94], [0.0, 0.34, 15.64], [2.76, 5.21, 15.64], [1.68, 9.09, 16.33], [0.08, 7.01, 16.51], [0.54, 2.01, 16.69], [1.08, 4.86, 16.79], [3.83, 3.89, 16.79], [3.29, 6.73, 16.9], [2.84, 1.73, 17.07], [4.44, 9.39, 17.25], [2.76, 8.4, 17.95], [0.0, 3.53, 17.95], [1.08, 7.41, 18.65], [2.67, 5.33, 18.83], [2.22, 0.33, 19.0], [1.68, 3.17, 19.11], [4.44, 2.21, 19.11], [4.98, 5.05, 19.21], [5.43, 0.05, 19.39], [3.83, 7.71, 19.57], [0.0, 6.72, 20.26], [2.76, 1.85, 20.26], [1.68, 5.73, 20.96], [0.08, 3.65, 21.14], [0.54, 8.39, 21.32], [1.08, 1.49, 21.42], [3.83, 0.53, 21.42], [3.29, 3.37, 21.53], [2.84, 8.11, 21.7], [4.44, 6.03, 21.88], [2.76, 5.04, 22.58], [0.0, 0.17, 22.58], [1.08, 4.05, 23.28], [2.67, 1.97, 23.46], [2.22, 6.71, 23.63], [1.68, 9.55, 23.74], [4.44, 8.59, 23.74], [4.95, 1.65, 23.82], [5.42, 6.4, 24.04], [3.81, 4.37, 24.2], [0.01, 3.33, 24.85], [2.78, 8.23, 24.9], [1.61, 2.42, 25.67], [0.18, 0.37, 25.72], [0.49, 4.85, 26.05], [1.17, 8.06, 26.15], [3.8, 6.89, 26.05], [3.45, 9.68, 26.22], [2.83, 4.66, 26.28], [4.39, 2.66, 26.5], [2.99, 1.46, 27.52], [5.47, 6.85, 27.24], [2.0, 0.48, 29.19], [3.0, 8.23, 28.02], [2.5, 3.14, 28.54], [1.53, 6.29, 28.35], [4.56, 5.54, 28.54], [5.41, 8.38, 30.28], [0.11, 3.4, 28.31], [4.5, 2.89, 30.47], [2.95, 5.66, 29.89], [2.98, 2.23, 40.84], [4.29, 4.54, 40.85], [0.09, 2.23, 40.85], [1.54, 4.63, 40.95], [2.9, 5.45, 38.57], [1.54, 3.07, 38.57], [0.17, 5.45, 38.57], [4.3, 3.02, 38.53], [2.94, 2.2, 36.2], [4.3, 4.59, 36.2], [0.14, 2.2, 36.2], [1.54, 4.63, 36.2], [2.91, 5.46, 33.97], [1.62, 3.09, 33.79], [0.18, 5.5, 33.81], [4.37, 3.0, 33.93], [2.8, 2.03, 30.12], [4.15, 4.43, 31.61], [0.28, 1.99, 31.63], [1.43, 4.61, 31.53], [0.22, 7.1, 40.84], [1.54, 9.41, 40.85], [2.85, 7.1, 40.85], [4.29, 9.5, 40.95], [0.15, 0.59, 38.57], [4.3, 7.93, 38.57], [2.93, 0.58, 38.57], [1.54, 7.89, 38.53], [0.19, 7.07, 36.2], [1.54, 9.46, 36.2], [2.89, 7.07, 36.2], [4.3, 9.5, 36.2], [0.14, 0.55, 33.88], [4.25, 7.94, 33.94], [2.88, 0.59, 33.61], [1.51, 7.92, 33.9], [0.27, 6.55, 29.82], [1.44, 9.4, 30.93], [2.81, 7.05, 31.74], [4.32, 9.38, 31.48]], "largest_force_eV_per_A": 0.052}, "notes_on_the_results": {"warnings": ["LaRhO₃'s bare levels, and so the dipole, are those of its partly filled plane, and may be far from a real surface's. So may the line-up, where the crystals hardly bond.", "The Fermi level has reached r²SCAN's own conduction band, whose carriers hold it back, so the barriers are less sure. The edges are read just behind the relaxed atoms.", "The joined cell has rearranged, moving an atom of O in LaRhO₃ by 2.6 Å and an atom of Ti in Ti₃Al by 1.8 Å, and another search could end elsewhere.", "The crystals have begun to react or mix, and the values include that. These atoms have lost at least half of their shortest bonds to their own crystal, and are bonded to the other: 2 O of LaRhO₃ (from Rh to Ti), 1 O of LaRhO₃ (from La to Al) and 1 Ti of Ti₃Al (from Ti to O)."]}, "run_times": ["structure search with the learned potential PET-MAD and D3 (140 atoms): 494 s on 16 vCPUs (AMD EPYC).", "r²SCAN+rVV10 potentials and edges of a bulk crystal in our DFT code (20 atoms): 6 s on 16 vCPUs (AMD EPYC).", "HSE06 band edges of a bulk crystal in our DFT code (20 atoms): 7 s on 60 vCPUs (AMD EPYC).", "r²SCAN+rVV10 relaxation of a slab in our DFT code, 3 runs (40 to 140 atoms): 85 to 379 s each on 16 vCPUs (AMD EPYC).", "r²SCAN+rVV10 single point of a slab in our DFT code, 3 runs (40 to 140 atoms): 47 to 547 s each on 16 vCPUs (AMD EPYC, Intel Xeon)."]}